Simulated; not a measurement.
{"formula": "Sc3IrIn3Si2", "space_group": "P-62m", "property": "plasma frequency and Fermi velocity", "method": {"name": "r²SCAN", "program": "The DFT code and BoltzTraP2 26.3.1", "known_error": "In our tests on 28 metals, its plasma frequencies missed the measured ones by 13% in the median and were mostly too high, most of all in the magnets Fe and FeSn, at 1.7 and 2.6 times the measured."}, "notes": ["BoltzTraP2 interpolated the bands from 252 irreducible k-points. The sums over the Fermi surface are at 300 K, without spin–orbit coupling. The plasma frequency is Drude's, unscreened. All electrons are taken to have one mean free path λ, which isn't calculated. Correlations that make electrons heavier are left out."], "structure": {"cell": {"a": 7.002, "c": 4.139}, "sites": [["Sc", "3f", 0.4031, 0, 0], ["Ir", "1a", 0, 0, 0], ["In", "3g", 0.7458, 0, 0.5], ["Si", "2d", "1/3", "2/3", 0.5]], "relaxed_in": "r²SCAN", "starting_structure": "a guess, made by putting other elements into a known structure and scaling its cell"}, "values": {"plasma_frequency_eV": 2.84, "rms_fermi_velocity_1e5_m_per_s": 4.77, "resistivity_times_mean_free_path_1e-16_ohm_m2": 30.0, "lowest_plasma_frequency_eV": 2.78, "highest_plasma_frequency_eV": 2.96, "resistivity_times_mean_free_path_along_best_axis_1e-16_ohm_m2": 23.3, "resistivity_times_mean_free_path_along_worst_axis_1e-16_ohm_m2": 35.1}, "ground_state": {"method": "r²SCAN", "program": "dft", "energy_above_hull_meV_per_atom": 150, "magnetic_order": "none"}, "notes_on_the_results": {"notes": ["The plasma frequency is 2.78 eV in the ab plane and 2.96 along c, with a root mean square of 2.84. On their own k-mesh, these sums have 0.27 states per eV and atom at the Fermi level.", "The resistivity times λ is 35.1 × 10⁻¹⁶ Ω m² in the ab plane and 23.3 along c, with a harmonic mean of 30.0."]}, "run_times": {"this_property": ["r²SCAN single point with band energies (9 atoms, 360 k-points, bands at 48 k-points): 23 s on 4 vCPUs (AMD EPYC).", "r²SCAN single point with band energies, 4 runs (9 atoms, 360 k-points): from 11 s (bands at 126 k-points) to 17 s (bands at 320 k-points) on 16 vCPUs (AMD EPYC), summing to 56 s.", "BoltzTraP2, band interpolation and Boltzmann transport, 3 runs (9 atoms, 6 bands): from 3 s (48 irreducible k-points) to 4 s (252 irreducible k-points) on 4 vCPUs (AMD EPYC), summing to 11 s.", "Together these used 17 vCPU-minutes."]}}